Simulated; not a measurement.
{"property": "nucleation of a metal on a surface: a small cluster, flat against heaped", "metal": "Pt", "atoms": 2, "substrate": "monolayer 1T-PtSe₂", "series": ["Pt clusters on monolayer 1T-PtSe₂, by the number of atoms", "Clusters of 2 atoms on monolayer 1T-PtSe₂, by the metal", "Clusters of 2 Pt atoms, by the substrate"], "slab": "It's one free-standing layer. Its cell has 48 atoms.", "method": "Plane-wave PAW DFT, with a dipole correction, a 2×2 k-mesh and 0.03 eV of Gaussian smearing, from which the energies are extrapolated to none. r²SCAN+rVV10 (cutoff 570 eV) chose the structures. PBEsol (420 eV) and rev-vdW-DF2 (420 eV) relaxed those again wherever they give a value, with no wider search. Each of these has its own lattice constant. HSE06+D3(BJ) (420 eV) gives single points on r²SCAN+rVV10's structures. In the DFT code each final energy had a search for lower electronic states with collinear spins, which doesn't try every magnetic order. There is no spin–orbit, zero-point or thermal term, and no vibrations were calculated. The free atom is in each method's lowest state, which needn't be the real atom's.", "search": "The learned potentials PET-MAD-S v1.6.0 and PET-OMat-S v1.0.0 (with D3) and a third one relaxed 350 random, grown and altered starts, and any that split or came within 4.3 Å of its periodic image was dropped. r²SCAN+rVV10 at 450 eV on a 1×1 k-mesh shifted off Γ began to relax 18 of their low structures, and went on with 7, of which 4 had the full settings. A potential also chose some of the relaxations' steps, but every structure here ends on DFT's own forces (at most 0.06 eV/Å, or 0.08 in the other relaxed methods).", "definitions": "A cluster is heaped if an atom sits on top of others, or stands over 1.2 Å above one and clearly further from the slab, so an upright one counts. Any other is called flat, and can be tilted, puckered or even three-dimensional. Either may be a saddle. One under which a bond of the slab has parted counts apart, as reacted. Reactions, alloying and defects weren't searched for. But for their difference, the energies are of the lower of flat and heaped, and a positive binding is a gain.", "known_errors": "This method missed our own marks against measurements. In r²SCAN+rVV10, dimers' binding on metals had a median error of 47% (0.09 eV; always guessing the measured median gives 34%), too strong in 6 of 14, with the right sign in 10 of 11 changes over 0.1 eV. Lone atoms' binding, nearly all on metals, had a median error of 26% (0.53 eV; always guessing the measured median gives 15%), too strong in 21 of 26, with the right sign in 48 of 62 changes over 0.1 eV. Whether the flat cluster of six is the lower gave the observed wetting in 50 of 59 pairs, and wrongly said 'wets' in 9 and 'does not wet' in 0, while guessing that metals alone are wetted gets 50. No nitride, silica or passivated face was among these. A search of twice the effort from another seed, on 25 random pairs of this sort, ended over 0.1 eV lower for 8 of 129 structures and as much higher for 1 (by at most 1.2 eV, or 11% of that one's binding against free atoms). It found 6 forms that the first hadn't, and missed 3. With a denser mesh (and a metal one layer thicker) or a wider sheet, the binding per atom of 12 clusters of four against free atoms moved by at most 0.09 eV (2%). Heaped less flat moved by at most 0.11 eV (10% of its mean size), but for one case whose new search missed the lowest heap, by 2.0 eV.", "doubts": ["Some of these results are doubtful; see the notes after them."], "energies_eV": {"heaped less flat, for the whole cluster (positive if flat is lower)": {"r²SCAN+rVV10": 1.04, "PBEsol": 1.34, "rev-vdW-DF2": 1.03, "HSE06+D3(BJ)": 1.42}, "binding per atom, against lone adatoms": {"r²SCAN+rVV10": 0.37, "PBEsol": 0.32, "rev-vdW-DF2": 0.3, "HSE06+D3(BJ)": 0.35}, "binding of the last atom, against a lone adatom": {"r²SCAN+rVV10": 0.73, "PBEsol": 0.64, "rev-vdW-DF2": 0.6, "HSE06+D3(BJ)": 0.7}, "energy per atom over the bulk metal": {"r²SCAN+rVV10": 2.62, "PBEsol": 2.43, "rev-vdW-DF2": 2.39}, "binding per atom, against free atoms": {"r²SCAN+rVV10": 3.49, "PBEsol": 3.99, "rev-vdW-DF2": 3.52, "HSE06+D3(BJ)": 3.27}}, "agreement_on_the_sign": {"heaped less flat, for the whole cluster (positive if flat is lower)": "all 4 methods agree", "binding per atom, against lone adatoms": "all 4 methods agree"}, "reacted_over_the_lowest_intact_in_r²SCAN+rVV10_eV": -0.33, "structures_in_r²SCAN+rVV10": {"surface_cell_ang": [[14.74, 0.0], [7.37, 12.76]], "flat": {"shape": "a line", "raised_atoms": 0, "distances_between_neighbours_ang": [2.64], "each_atom's_nearest_in_the_slab_ang": ["Se 2.34, Se 2.47", "Se 2.40, Se 2.43"], "heights_over_the_clean_slab's_highest_atom_but_H_ang": [1.53, 1.57], "largest_move_of_a_slab_atom_but_H_ang": 0.17, "bader_charge_e": -0.23, "atoms'_Hirshfeld_moments_muB": [0.0, 0.0], "moment_of_the_cell_muB": 0.0, "highest_filled_and_lowest_empty_level_on_the_mesh_from_the_vacuum_eV": [-5.36, -4.88], "binding_within_the_cluster_lifted_off_and_frozen_eV": 2.89, "binding_of_that_frozen_cluster_to_the_slab_eV": 4.09, "distance_to_its_periodic_image_ang": 12.4, "atoms_from_its_middle_ang": ["Pt -1.11 -0.72 -0.02", "Pt 1.11 0.72 0.02"], "nearest_slab_atoms_ang": ["Se 0.54 -0.90 -1.66", "Se 2.37 2.11 -1.53", "Se -3.04 -0.95 -1.53", "Pt 0.56 1.16 -3.04", "Se -1.25 2.20 -1.64", "Pt -1.29 -2.07 -2.96"]}, "heaped": {"shape": "a line", "raised_atoms": 1, "distances_between_neighbours_ang": [2.35], "each_atom's_nearest_in_the_slab_ang": ["Se 4.25", "Se 2.55, Se 2.57, Se 2.57, Pt 2.79"], "heights_over_the_clean_slab's_highest_atom_but_H_ang": [3.79, 1.44], "largest_move_of_a_slab_atom_but_H_ang": 0.08, "bader_charge_e": -0.13, "atoms'_Hirshfeld_moments_muB": [1.1, 0.5], "moment_of_the_cell_muB": 2.0, "highest_filled_and_lowest_empty_level_on_the_mesh_from_the_vacuum_eV": [-5.31, -4.95], "binding_within_the_cluster_lifted_off_and_frozen_eV": 3.67, "binding_of_that_frozen_cluster_to_the_slab_eV": 2.28, "distance_to_its_periodic_image_ang": 14.7, "atoms_from_its_middle_ang": ["Pt -0.01 -0.04 1.17", "Pt 0.01 0.04 -1.17"], "nearest_slab_atoms_ang": ["Se 0.01 -2.11 -2.54", "Se -1.86 1.13 -2.54", "Se 1.89 1.14 -2.54", "Pt 0.01 0.06 -3.97"]}, "reacted": {"shape": "a line", "distances_between_neighbours_ang": [2.6], "each_atom's_nearest_in_the_slab_ang": ["Se 2.28, Pt 2.58", "Se 2.45, Se 2.48"], "heights_over_the_clean_slab's_highest_atom_but_H_ang": [1.1, 1.54], "slab_bonds_parted": {"Pt–Se": 1}, "largest_move_of_a_slab_atom_but_H_ang": 0.86, "bader_charge_e": -0.18, "atoms'_Hirshfeld_moments_muB": [0.0, 0.0], "moment_of_the_cell_muB": 0.0, "highest_filled_and_lowest_empty_level_on_the_mesh_from_the_vacuum_eV": [-5.31, -4.98], "distance_to_its_periodic_image_ang": 12.6, "atoms_from_its_middle_ang": ["Pt 0.01 -1.28 -0.22", "Pt -0.01 1.28 0.22"], "nearest_slab_atoms_ang": ["Se 0.01 -3.48 -0.85", "Se -1.77 0.60 -1.34", "Se 1.79 0.60 -1.34", "Pt 0.01 -0.46 -2.67", "Se 0.01 3.63 -1.43"]}}, "states_in_HSE06+D3(BJ)": {"flat": {"moment_of_the_cell_muB": 0.0, "highest_filled_and_lowest_empty_level_on_the_mesh_from_the_vacuum_eV": [-5.47, -4.69]}, "heaped": {"moment_of_the_cell_muB": 2.0, "highest_filled_and_lowest_empty_level_on_the_mesh_from_the_vacuum_eV": [-5.43, -4.63]}, "clean slab": {"band_edges_from_the_vacuum_on_a_3x3_mesh_through_Gamma_eV": [-6.08, -4.12]}, "D3's_part_of_heaped_less_flat_which_can_jump_with_coordination_eV": 0.35}, "lone_adatom": {"binding_against_the_free_atom_eV": {"r²SCAN+rVV10": 3.13, "PBEsol": 3.67, "rev-vdW-DF2": 3.22, "HSE06+D3(BJ)": 2.92}, "in_r²SCAN+rVV10": {"each_atom's_nearest_in_the_slab_ang": ["Se 2.46, Se 2.46, Se 2.47"], "heights_over_the_clean_slab's_highest_atom_but_H_ang": [1.31], "largest_move_of_a_slab_atom_but_H_ang": 0.19, "bader_charge_e": -0.05, "atoms'_Hirshfeld_moments_muB": [0.0], "moment_of_the_cell_muB": 0.0, "highest_filled_and_lowest_empty_level_on_the_mesh_from_the_vacuum_eV": [-5.36, -4.84]}}, "free_atom's_unpaired_electrons": {"r²SCAN+rVV10": 2.0, "PBEsol": 2.0, "rev-vdW-DF2": 2.0, "HSE06+D3(BJ)": 2.0}, "bulk_metal_cohesive_energy_eV": {"r²SCAN+rVV10": 6.11, "PBEsol": 6.41, "rev-vdW-DF2": 5.9}, "clean_slab_in_r²SCAN+rVV10": {"band_edges_from_the_vacuum_on_a_3x3_mesh_through_Gamma_eV": [-5.95, -4.36]}, "notes_on_the_results": {"doubts": ["With 1 and 2 Pt a reacted structure lies lower in r²SCAN+rVV10, so the intact ones that the energies use are only metastable.", "The program questioned the state or energy of the free atom in PBEsol (fractionally_occupied_shell) and the free atom in rev-vdW-DF2 (fractionally_occupied_shell)."]}, "run_times": ["relaxations with a learned potential, and not DFT, 5 runs (49 to 50 atoms): 1 to 8 s each on one shared H100.", "search for a cluster's structures on the learned potential PET-MAD-S v1.6.0, 2 runs (49 to 50 atoms): 59 to 120 s each on 8 vCPUs (Intel Xeon).", "search for a cluster's structures on the learned potential PET-OMat-S v1.0.0, 2 runs (49 to 50 atoms): 54 to 130 s each on 8 vCPUs (Intel Xeon).", "r²SCAN+rVV10 points of a first look at a cluster, in the DFT code, 11 runs (49 to 50 atoms): 95 to 294 s each on 8 vCPUs (AMD EPYC, AMD EPYC 9755, Intel Xeon).", "r²SCAN+rVV10 points of a first look at a cluster (first steps chosen on PET-MAD-S v1.6.0, corrected to them), in the DFT code, 5 runs (49 to 50 atoms): 156 to 276 s each on 8 vCPUs (AMD EPYC 9755).", "r²SCAN+rVV10 points of a first look at a cluster (first steps chosen on PET-OMat-S v1.0.0, corrected to them), in the DFT code, 12 runs (49 to 50 atoms): 137 to 888 s each on 8 vCPUs (AMD EPYC, AMD EPYC 9755, Intel Xeon).", "r²SCAN+rVV10 points that relax a cluster, in the DFT code, 4 runs (49 to 50 atoms): 23 to 331 s each on 8 vCPUs (AMD EPYC, Intel Xeon).", "r²SCAN+rVV10 points that relax a cluster (first steps chosen on PET-MAD-S v1.6.0, corrected to them), in the DFT code, 2 runs (49 to 50 atoms): 31 to 118 s each on 8 vCPUs (AMD EPYC).", "r²SCAN+rVV10 points that relax a cluster (first steps chosen on PET-OMat-S v1.0.0, corrected to them), in the DFT code, 5 runs (49 to 50 atoms): 30 to 265 s each on 8 vCPUs (AMD EPYC, Intel Xeon).", "r²SCAN+rVV10 points that relax a cluster, with the search for lower states (first steps chosen on PET-MAD-S v1.6.0, corrected to them), in the DFT code (50 atoms): 436 s on 16 vCPUs (AMD EPYC).", "r²SCAN+rVV10 points that relax a cluster, with the search for lower states, in the DFT code, 3 runs (49 to 50 atoms): 476 to 553 s each on 16 vCPUs (AMD EPYC).", "r²SCAN+rVV10 points that relax a cluster, with the search for lower states (first steps chosen on PET-OMat-S v1.0.0, corrected to them), in the DFT code, 3 runs (49 to 50 atoms): 418 to 518 s each on 16 vCPUs (AMD EPYC).", "PBEsol points that relax a cluster, with the search for lower states (first steps chosen on PET-MAD-S v1.6.0, corrected to them), in the DFT code (50 atoms): 283 s on 16 vCPUs (AMD EPYC).", "rev-vdW-DF2 points that relax a cluster, with the search for lower states (first steps chosen on PET-MAD-S v1.6.0, corrected to them), in the DFT code (50 atoms): 245 s on 16 vCPUs (AMD EPYC).", "HSE06+D3(BJ) single point of a cluster on its slab, with the search for lower states, in the DFT code, 3 runs (49 to 50 atoms): 49 to 89 s each on one H100.", "r²SCAN+rVV10 single points of a cluster lifted off its slab, with the search for lower states, in the DFT code, 2 runs (2 atoms): 158 to 195 s each on 8 vCPUs (Intel Xeon).", "PBEsol points that relax a cluster, with the search for lower states (first steps chosen on PET-OMat-S v1.0.0, corrected to them), in the DFT code (50 atoms): 184 s on 16 vCPUs (AMD EPYC).", "rev-vdW-DF2 points that relax a cluster, with the search for lower states (first steps chosen on PET-OMat-S v1.0.0, corrected to them), in the DFT code (50 atoms): 191 s on 16 vCPUs (AMD EPYC).", "r²SCAN+rVV10 scan of a sheet's lattice constant in the DFT code (3 atoms): 21 s on 8 vCPUs (AMD EPYC).", "r²SCAN+rVV10 relaxation of a clean slab (48 atoms): 205 s on 16 vCPUs (AMD EPYC).", "test of whether clusters break a slab's bonds, on the learned potential PET-MAD-S v1.6.0 (52 atoms): 51 s on 4 vCPUs (Intel Xeon).", "test of whether clusters break a slab's bonds, on the learned potential PET-OMat-S v1.0.0 (52 atoms): 38 s on 4 vCPUs (Intel Xeon).", "drawing of a cluster's random starts, 14 runs (49 to 54 atoms): 2 to 4 s each on 4 vCPUs (AMD EPYC, Intel Xeon).", "PBEsol scan of a sheet's lattice constant in the DFT code (3 atoms): 13 s on 8 vCPUs (AMD EPYC).", "PBEsol relaxation of a clean slab, 2 runs (48 atoms): 14 to 170 s each on 16 vCPUs (AMD EPYC, Intel Xeon).", "PBEsol points that relax a cluster, with the search for lower states, in the DFT code (49 atoms): 335 s on 16 vCPUs (AMD EPYC).", "rev-vdW-DF2 scan of a sheet's lattice constant in the DFT code (3 atoms): 20 s on 8 vCPUs (AMD EPYC).", "rev-vdW-DF2 relaxation of a clean slab, 2 runs (48 atoms): 17 to 191 s each on 16 vCPUs (AMD EPYC, Intel Xeon).", "rev-vdW-DF2 points that relax a cluster, with the search for lower states, in the DFT code (49 atoms): 140 s on 16 vCPUs (AMD EPYC).", "r²SCAN+rVV10 single point of a clean slab, with the search for lower states, in the DFT code (48 atoms): 186 s on 16 vCPUs (AMD EPYC).", "r²SCAN+rVV10 states of a free atom in the DFT code (1 atoms): 323 s on 8 vCPUs (AMD EPYC).", "r²SCAN+rVV10 relaxation of a bulk metal in the DFT code (1 atoms): 10 s on 8 vCPUs (AMD EPYC).", "r²SCAN+rVV10 single point of a clean slab, for its band edges, in the DFT code (48 atoms): 9 s on one H200.", "PBEsol single point of a clean slab, with the search for lower states, in the DFT code (48 atoms): 60 s on 16 vCPUs (AMD EPYC).", "PBEsol states of a free atom in the DFT code (1 atoms): 16 s on 8 vCPUs (AMD EPYC).", "PBEsol relaxation of a bulk metal in the DFT code (1 atoms): 7 s on 8 vCPUs (AMD EPYC).", "rev-vdW-DF2 single point of a clean slab, with the search for lower states, in the DFT code (48 atoms): 66 s on 16 vCPUs (AMD EPYC).", "rev-vdW-DF2 states of a free atom in the DFT code (1 atoms): 41 s on 8 vCPUs (AMD EPYC).", "rev-vdW-DF2 relaxation of a bulk metal in the DFT code (1 atoms): 9 s on 8 vCPUs (AMD EPYC).", "HSE06+D3(BJ) single point of a clean slab, with the search for lower states, in the DFT code (48 atoms): 43 s on one H200.", "HSE06+D3(BJ) states of a free atom in the DFT code (1 atoms): 63 s on 8 vCPUs (AMD EPYC).", "HSE06+D3(BJ) single point of a clean slab, for its band edges, in the DFT code (48 atoms): 16 s on one H200."]}